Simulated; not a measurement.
{"property": "cleavage with guests", "host": "TiN", "host_structure": "rock-salt", "plane": "(1 0 0)", "guest": "B between sites", "coverage": "2.79 per nm², which is 1 in 4 of the plane's own cells", "series": ["The cleavage of rock-salt TiN on (1 0 0), with guests between sites, 1 in 4 cells", "The cleavage of rock-salt TiN on (1 0 0), with B between sites"], "definition": "The guests lie in an ordered sheet at the cut. The work of separation is the energy to part the crystal at a cut, per unit area, and so is the sum of the two new faces' energies. The rigid one moves the two sides apart with no atom relaxed, and the traction is its slope with the opening. The relaxed work's change for each guest is the guest's energy on the new face less that in the crystal, which is the segregation energy in Rice and Wang's theory of embrittlement. A negative one weakens the crystal. The number of guests is fixed, as in a fast fracture, and every cell is neutral. The relaxed work takes them from their lowest form in the crystal to their lowest on a face, and the rigid one parts the crystal as it has relaxed around them. The rigid values are those of one cut. The cut one layer further along, or one that leaves the guests on the other half, can be weaker. Other defects of the same atoms in the crystal, such as a guest on a host atom's site, with that atom pushed out, weren't searched, and may be lower. The z axis is the plane's normal, so a slab's upper face is (1 0 0).", "method": "r²SCAN in VASP 6.6.1 (a patched build), on 48 sites that are 12.7 Å thick, in a cell of 5.98 × 5.98 Å, with about 12.5 Å of vacuum once they're apart. The learned potential PET-MAD ranked the plane's cuts, of which r²SCAN's lowest was taken, and searched the clean faces for a reconstruction in this cell. It then relaxed the guest from a grid over the faces and from just under them, and from the crystal's empty spheres near the cut, in 131 relaxations. r²SCAN relaxed the lowest forms, and every value and structure here is DFT's. In the crystal the plane's lattice and the cell's lean were held, and its height relaxed on the coarser mesh, so the traction at no opening isn't quite zero. The guest was given no moment of its own in its relaxations. In the guest's relaxations, the host's own atoms were given moments only on a face whose clean form has some. Proposed forms in which a layer peels off were left out, since in a metastable crystal they begin another phase. So were clean faces on which the search's heat or hard shakes had put an atom on another element's site, or sunk one metal below another, which takes diffusion. The slab's middle, with 16 of its atoms, was held as in the crystal. The rest was relaxed on 16 k-points, and the energy is on 49 k-points, with Methfessel–Paxton smearing of 0.2 eV and, where its faces differ, a dipole correction. A relaxation had that only if the slab has a gap and its two vacuum levels differ by over 1 eV. The closed cell has the same points in the plane, and its cut was opened by lengthening its third vector, with fewer points along that as it opens, which can move the curve's tail by up to 3% of the work. All values are from plane waves to 600 eV and the PAW datasets Ti_sv_GW, N_GW_new and B_GW. Stresses were corrected for the basis's Pulay stress. Moments, parallel on each face, were tried on any d elements among the atoms that lose bonds, and then also on any C or N that loses about three or more. A magnetic state is given if it's over 4 meV lower, so where moments are just setting in, a traction can be too high by a few per cent of the peak. PBEsol, RPBE and r²SCAN+rVV10 repeated the key energies, and the traction at r²SCAN's peak, as single points on its structures, strained to their own lattices, but for r²SCAN+rVV10, which is on r²SCAN's. The other functionals had the starting moments of r²SCAN's magnetic states, and tried no others. Bader's charges are from critic2. Neighbours are listed out to 2.58 Å, or to 1.22 times the nearest one's distance if that is more, and gaps are those on the k-mesh. There is no spin–orbit coupling, zero-point motion or temperature.", "known_errors": "Values of this sort haven't been checked against measurements. In a few tests, a finer k-mesh, a thicker slab or single points in a second code, our DFT code, moved a guest's change in the relaxed work by about 0.01 eV, or under 1% of its cell's work. A harder search of 9 random cases moved none by over 0.01 eV. Those forms are included, but a face, or a guest on a site, may have a lower one too. The changes in the rigid work and the traction depend far more on the guest's form, and on how it lies to the cut: with N in AlN, two equally low forms give the first as 0.0 and −1.0 eV. ", "doubts": ["Some of these results are doubtful; see the notes after them."], "change_in_the_relaxed_work_eV_per_guest": {"r2SCAN": -3.38, "PBEsol": -3.19, "RPBE": -2.8, "r2SCAN+rVV10": -3.45}, "agreement_on_that_change": "The methods agree on the sign. They span 0.65 eV, or 20% of their mean size.", "change_in_the_relaxed_work_percent": {"r2SCAN": -51.2, "PBEsol": -48.5, "RPBE": -60.2, "r2SCAN+rVV10": -43.2}, "change_in_the_rigid_work_eV_per_guest": {"r2SCAN": -1.7, "PBEsol": -1.49, "RPBE": -1.54, "r2SCAN+rVV10": -1.72}, "change_in_the_peak_traction_percent": {"r2SCAN": -31.2, "PBEsol": -29.6, "RPBE": -34.7, "r2SCAN+rVV10": -29.4}, "agreement_on_the_traction's_change": "The methods agree on the sign. They span 5.3 percentage points, or 17% of their mean size.", "relaxed_work_of_separation_J_per_m2": {"with_guests": {"r2SCAN": 1.444, "PBEsol": 1.534, "RPBE": 0.814, "r2SCAN+rVV10": 2.03}, "clean": {"r2SCAN": 2.96, "PBEsol": 2.98, "RPBE": 2.04, "r2SCAN+rVV10": 3.58}}, "peak_traction_GPa": {"with_guests": {"r2SCAN": 22.0, "PBEsol": 23.6, "RPBE": 17.6, "r2SCAN+rVV10": 24.0}, "clean": {"r2SCAN": 32.0, "PBEsol": 33.5, "RPBE": 26.9, "r2SCAN+rVV10": 34.0}}, "cut": {"bonds_broken_in_the_cell": "8 Ti–N of 2.12 Å", "outermost_atoms": "4 Ti + 4 N on both faces", "gap_between_its_atomic_planes_ang": 2.12}, "perfect_crystal_r2SCAN": {"space_group": "Fm-3m (225)", "conventional_cell_to_which_the_indices_refer": {"a_ang": 4.231}, "atoms": [{"element": "Ti", "neighbours_ang": "6 N at 2.116", "bader_charge_e": 1.83}, {"element": "N", "neighbours_ang": "6 Ti at 2.116", "bader_charge_e": -1.83}]}, "guest_in_the_crystal_r2SCAN": {"distance_from_the_cut's_middle_ang": 1.1, "neighbours_ang": "1 N at 1.395, 2 Ti at 2.160, 3 Ti at 2.218, 1 Ti at 2.329", "bader_charge_e": -0.37, "expansion_along_the_normal_on_the_coarser_mesh_ang": 0.27, "that_on_the_finer_mesh_estimated_from_its_remaining_stress_ang": 0.25, "starts_on_the_coarser_mesh": [{"start": "one of the search's", "ended": "as the one given"}, {"start": "one of the search's", "energy_eV": 0.12, "distance_from_the_cut's_middle_ang": 0.2, "neighbours_ang": "1 N at 1.491, 2 N at 1.537, 1 Ti at 1.953, 1 Ti at 2.168, 2 Ti at 2.217, 1 N at 2.358"}, {"start": "a shake of the best", "energy_eV": 0.0}], "structure": {"cell_ang": [[5.984, 0.0, 0.0], [0.0, 5.984, 0.0], [0.0, 0.0, 12.968]], "atoms_ang": ["Ti 3.046 2.903 11.719", "N -1.504 1.493 11.875", "Ti 4.225 4.485 0.930", "N -0.091 3.003 1.128", "Ti 5.919 5.974 3.328", "N 1.434 4.485 3.318", "Ti 7.439 7.477 5.444", "N 2.963 5.980 5.454", "Ti 8.961 8.977 7.565", "N 4.480 7.477 7.557", "Ti 10.497 10.469 9.693", "N 5.997 8.966 9.689", "Ti 3.046 6.066 11.719", "N -1.349 4.485 11.725", "Ti 4.493 7.477 1.180", "N -0.091 5.966 1.128", "Ti 5.919 8.980 3.328", "N 1.435 7.477 3.302", "Ti 7.442 10.469 5.422", "N 2.963 8.973 5.454", "Ti 8.961 11.961 7.565", "N 4.479 10.469 7.572", "Ti 10.520 13.461 9.669", "N 5.997 11.972 9.689", "Ti 5.966 2.951 11.849", "N 1.511 1.493 11.889", "Ti 7.290 4.485 1.251", "N 2.953 2.845 1.328", "Ti 8.944 5.986 3.348", "N 4.430 4.485 3.262", "Ti 10.453 7.477 5.429", "N 5.951 5.979 5.436", "Ti 11.965 8.979 7.546", "N 7.469 7.477 7.568", "Ti 13.451 10.469 9.681", "N 8.997 8.960 9.670", "Ti 5.966 6.018 11.849", "N 2.593 4.485 12.766", "Ti 7.505 7.477 1.186", "N 2.953 6.124 1.328", "Ti 8.944 8.967 3.348", "N 4.449 7.477 3.315", "Ti 10.444 10.469 5.459", "N 5.951 8.975 5.436", "Ti 11.965 11.959 7.546", "N 7.474 10.469 7.547", "Ti 13.456 13.461 9.666", "N 8.997 11.977 9.670", "B 1.502 4.485 11.898"]}}, "guest_on_a_face_r2SCAN": {"face": "upper", "height_over_the_host's_outermost_atom_ang": 1.16, "neighbours_ang": "1 N at 1.387, 4 Ti at 2.502", "bader_charge_e": 0.34, "work_function_eV": {"upper_face": 4.93, "lower_face": 2.74}, "starts_on_the_coarser_mesh": [{"start": "one of the search's", "ended": "as the one given"}, {"start": "a shake of the best", "energy_eV": 0.0}], "structure": {"cell_ang": [[5.984, 0.0, 0.0], [0.0, 5.984, 0.0], [0.0, 0.0, 23.1]], "atoms_ang": ["Ti 2.993 2.992 6.366", "N -1.495 1.495 6.204", "Ti 4.488 4.487 8.374", "N 0.001 2.992 8.362", "Ti 5.985 5.984 10.481", "N 1.497 4.488 10.481", "Ti 7.481 7.480 12.597", "N 2.993 5.984 12.597", "Ti 8.977 8.976 14.674", "N 4.486 7.483 14.746", "Ti 10.449 10.448 16.800", "N 5.985 8.976 16.820", "Ti 2.993 5.984 6.362", "N -1.495 4.488 6.204", "Ti 4.488 7.481 8.374", "N 0.001 5.984 8.348", "Ti 5.985 8.976 10.481", "N 1.497 7.480 10.481", "Ti 7.481 10.472 12.597", "N 2.993 8.976 12.597", "Ti 8.977 11.968 14.693", "N 4.486 10.469 14.746", "Ti 10.449 13.488 16.800", "N 5.985 11.968 16.693", "Ti 5.985 2.992 6.362", "N 1.496 1.495 6.204", "Ti 7.482 4.487 8.374", "N 2.993 2.992 8.350", "Ti 8.977 5.984 10.481", "N 4.489 4.488 10.481", "Ti 10.473 7.480 12.597", "N 5.985 5.984 12.597", "Ti 11.969 8.976 14.693", "N 7.484 7.483 14.746", "Ti 13.489 10.448 16.800", "N 8.977 8.976 16.919", "Ti 5.985 5.984 6.364", "N 1.496 4.488 6.204", "Ti 7.482 7.481 8.374", "N 2.993 5.984 8.362", "Ti 8.977 8.976 10.481", "N 4.489 7.480 10.481", "Ti 10.473 10.472 12.597", "N 5.985 8.976 12.597", "Ti 11.969 11.968 14.763", "N 7.484 10.469 14.746", "Ti 13.489 13.488 16.800", "N 8.977 11.968 16.820", "B 0.001 0.000 18.080"]}}, "clean_slab_r2SCAN": {"work_function_eV": 2.76, "largest_move_from_the_crystal's_sites_ang": 0.13}, "rigid_opening_with_guests_r2SCAN": {"columns": ["opening_ang", "energy_J_per_m2", "traction_GPa", "largest_moment_muB"], "rows": ["0 | 0.0 | 0.37 | –", "0.25 | 0.312 | 19.8 | –", "0.41 | 0.654 | 22.0 | –", "0.45 | 0.743 | 22.0 | –", "0.65 | 1.165 | 19.8 | –", "0.9 | 1.614 | 15.4 | –", "1.4 | 2.195 | 8.21 | 0.5", "2.2 | 2.623 | 3.12 | 0.61", "apart | 2.88 | – | 0.59"]}, "rigid_opening_clean_r2SCAN": {"columns": ["opening_ang", "energy_J_per_m2", "traction_GPa"], "rows": ["0 | 0.0 | -0.44", "0.25 | 0.461 | 29.4", "0.38 | 0.867 | 32.0", "0.45 | 1.091 | 31.7", "0.65 | 1.693 | 27.5", "0.9 | 2.293 | 19.7", "1.4 | 2.967 | 8.1", "2.2 | 3.341 | 2.48", "apart | 3.642 | –"]}, "notes_on_the_results": {"doubts": ["r²SCAN gave the host's atoms at the faces moments of up to 0.59 μB, though the crystal isn't a magnet. It tends to overstate metals' magnetism.", "In the crystal, B has by itself taken an N's site, and pushed that N to one side of its plane. Rigid cuts on both sides were tried, and the weaker is given."]}, "run_times": ["r²SCAN relaxation of the crystal, in VASP (2 atoms): 165 s on 16 vCPUs (AMD EPYC).", "a search of cuts and their faces on the learned potential PET-MAD (12 atoms): 107 s on 16 vCPUs (AMD EPYC).", "r²SCAN relaxation of a slab, in VASP (12 atoms): 545 s on 16 vCPUs (AMD EPYC).", "r²SCAN trial of moments, in VASP (12 atoms): 229 s on 16 vCPUs (AMD EPYC).", "r²SCAN relaxation of a slab, from a shake, in VASP (12 atoms): 554 s on 16 vCPUs (AMD EPYC).", "a search of faces in a wider cell on the learned potential PET-MAD (48 atoms): 321 s on 16 vCPUs (Intel Xeon).", "r²SCAN relaxation of a slab, in VASP, 3 runs (48 to 49 atoms): 872 to 2,283 s each on 32 vCPUs (AMD EPYC, Intel Xeon).", "r²SCAN trial of moments, in VASP (48 atoms): 2,913 s on 32 vCPUs (Intel Xeon).", "r²SCAN relaxation of a slab, from a shake, in VASP, 2 runs (48 to 49 atoms): 5,704 to 6,267 s each on 32 vCPUs (AMD EPYC).", "a search of a guest's sites on the learned potential PET-MAD (48 atoms): 112 s on 16 vCPUs (Intel Xeon).", "r²SCAN single point of the closed cell, in VASP, 3 runs (48 to 49 atoms): 550 to 3,452 s each on 32 vCPUs (AMD EPYC, Intel Xeon).", "r²SCAN single point of a slab, in VASP, 5 runs (48 to 49 atoms): 1,246 to 12,515 s each on 32 vCPUs (AMD EPYC, Intel Xeon).", "r²SCAN single point of a partly opened cut, in VASP, 14 runs (48 to 49 atoms): 1,001 to 8,816 s each on 32 vCPUs (AMD EPYC, Intel Xeon).", "PBEsol relaxation of the crystal, in VASP (2 atoms): 27 s on 16 vCPUs (AMD EPYC).", "PBEsol single point of the closed cell, in VASP, 2 runs (48 to 49 atoms): 704 to 1,100 s each on 32 vCPUs (AMD EPYC, Intel Xeon).", "PBEsol single point of a slab, in VASP, 5 runs (48 to 49 atoms): 696 to 5,043 s each on 32 vCPUs (AMD EPYC, Intel Xeon).", "PBEsol single point of a partly opened cut, in VASP, 2 runs (48 to 49 atoms): 617 to 1,944 s each on 32 vCPUs (AMD EPYC, Intel Xeon).", "RPBE relaxation of the crystal, in VASP (2 atoms): 20 s on 16 vCPUs (AMD EPYC).", "RPBE single point of the closed cell, in VASP, 2 runs (48 to 49 atoms): 833 to 1,762 s each on 32 vCPUs (AMD EPYC).", "RPBE single point of a slab, in VASP, 4 runs (48 to 49 atoms): 942 to 5,796 s each on 32 vCPUs (AMD EPYC, Intel Xeon).", "RPBE single point of a partly opened cut, in VASP, 2 runs (48 to 49 atoms): 990 to 1,978 s each on 32 vCPUs (AMD EPYC).", "r²SCAN+rVV10 single point of the closed cell, in VASP, 2 runs (48 to 49 atoms): 923 to 1,594 s each on 32 vCPUs (AMD EPYC).", "r²SCAN+rVV10 single point of a slab, in VASP, 4 runs (48 to 49 atoms): 1,050 to 5,402 s each on 32 vCPUs (AMD EPYC).", "r²SCAN+rVV10 single point of a partly opened cut, in VASP, 2 runs (48 to 49 atoms): 1,511 to 1,867 s each on 32 vCPUs (AMD EPYC, Intel Xeon).", "a search of a guest's sites under the faces on the learned potential PET-MAD (48 atoms): 49 s on 16 vCPUs (Intel Xeon).", "a search of a guest's sites in the crystal on the learned potential PET-MAD (48 atoms): 171 s on 16 vCPUs (AMD EPYC).", "r²SCAN relaxation of the crystal with its guest, in VASP, 2 runs (49 atoms): 3,465 to 3,717 s each on 32 vCPUs (AMD EPYC, Intel Xeon).", "r²SCAN relaxation of the crystal with its guest, from a shake, in VASP (49 atoms): 2,904 s on 32 vCPUs (Intel Xeon)."]}